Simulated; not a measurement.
{"film": "amorphous In–Ga–Zn oxide (In:Ga:Zn = 2:1:2)", "defect": "a doubly ionised oxygen vacancy", "series": "Oxygen vacancies in whole cells of amorphous In–Ga–Zn oxides, from film to film", "method": "Plane-wave PAW DFT in our DFT code, at the one k-point (¼, ¼, ¼) and at the film's own fixed lattice. r²SCAN found the structures, with the middle of a smooth cutoff at 330 eV in the searches and then at 540 eV. HSE06, DD-PBE0 and HISS are single points at those structures, at 510 eV. DD-PBE0 has 1/ε∞ = 0.265 of exact exchange, by the film's calculated ε∞, and HISS is a double range-separated hybrid. An even number of electrons was relaxed without spin, and then tested for a lower magnetic state in r²SCAN, but not in the hybrids. \"HSE06, relaxed\" has each structure converged again in HSE06. The search alone was at the k-point (½, ½, ½). A site is named by the metals about its O in the perfect film. A vacancy's site is the O's place that is left over when all O are matched to those by the least movement. The vacancy was relaxed at every O, and again with each near O halfway into it. Further starts came from a learned potential, which relaxed nine hard shakes at every O, and annealed the 16 lowest sites for 16 ps at up to 900 K. The neutral vacancy was relaxed at every O and about the lowest ionised forms, with metals drawn together, but had no anneal of its own, which may raise the level. A neutral form counts only if it keeps its electrons, though one that gives them to the conduction band may lie lower. A minimum or a hop wasn't kept if its atoms that move over 0.5 Å (16 or more, for a neutral form) form a chain across the cell, and so join their own images. A glass can relax for good when it's disturbed. So at low or limiting minima the defect was undone and the film relaxed, and any gain of over 0.05 eV was added back there, and at each minimum that is nearer to that film than to the first. That test can miss a gain, so a low site may still owe some of its depth to one. It can also find a gain that a form hadn't taken, which puts that form too high. A vacancy's O was put back in its own place and in other holes, 24 of them for the lowest sites. Hops between those minima were then tried in rounds, the likeliest to carry the flow first, by nudged elastic bands, and each saddle was converged and relaxed down both sides. It gets the lesser of their gains, and lies no lower than either. A converged elastic band also joins its own ends, at its top, and a low one that failed to was run longer, with twice the images. A band can step over a narrow saddle or a gain, or pass through a minimum or a hop that spans the cell, and so may join its ends too low. A minimum's chain across the cell was counted from the first film. But once the search had ended, up to two refused minima of charge +2 were tested further, if they lay over 0.05 eV under the lowest and had no chain as counted from a film that had relaxed for good. Each was kept if it stayed that low after more tests for a gain, and also after allowing for its change against plain vacancies in a cell four times as large. A gain that those tests found was also added back at any kept minimum that is nearer to its film than to every earlier one. The long-range barrier is the top of the lowest way that was found from a site to its own periodic image, over the cell's lowest site, without the zero-point energy. The diffusivity D is that of one defect in equilibrium on the whole periodic network, as the mean of three axes. The search aims at the lowest way in any direction, so D is often that of one channel, which repeats from cell to cell. Rates are from harmonic transition-state theory with quantum modes and no thermal expansion, times Skodje and Truhlar's tunnelling factor for a parabolic barrier. A prefactor is one saddle's rate divided by exp(−barrier/kT), so it includes the zero-point energy, which the barrier leaves out. Every method's rate has r²SCAN's prefactor, in which any other mode within 15 cm⁻¹ of zero counts as 15. The modes are the whole cell's, at the search's settings. A site's share of the time includes its vibrations' free energy, and a rate from the lowest site counts only for that site's share. Only the sites and saddles that matter most were converged at 540 eV, and have their own hybrids and modes. The rest keep the search's energies, moved as those moved on average, though a hybrid can reorder them by a few tenths of an eV. A linear fit of ours, of the hybrids' energies to interatomic distances, then picked any further minima of charge +2 that a hybrid might put under the lowest, and up to three of those were converged too. One was passed over if it lay in another relaxed film, or if its own or a neighbour's undoing showed a gain in r²SCAN, or by that fit one of over half its depth in a hybrid. No value is the fit's. It also picked saddles to converge, where their assumed heights made a hybrid's way across seem too low or too high. A step's free energy is never taken as lower than that of either end. Where unconverged minima more than halved D in that way, the weightiest were converged too. A missed hop would make D too low, and a missed deeper site too high. A real film also has rarer and deeper sites than one cell, and other defects that trap, so fewer defects should move more slowly there. A formation energy has the Fermi level at the same method's conduction edge, with the atoms at rest, counts O from ½O₂ and H from ½H₂, and has Kumagai and Oba's correction for a charge's images, as the mean over the cell's converged structures at that charge. The level is the Fermi level at which the lowest forms that were found at the two charges tie, wherever they lie in the cell. It's counted from that edge, so one in the gap is negative. D is the vacancy's, as the net flow of O that it carries, and not a tracer's. D at the edge is for the Fermi level at the conduction edge, if the ionised vacancy freely becomes the cell's lowest neutral one, which is assumed not to move. That one's hops would raise it, and a lower neutral form would lower it. It leaves out the charge +1, and the change in vibrations between those two. In, Ga and Zn count as bonded to O within 2.65, 2.35 and 2.5 Å, and to H within 2.45, 2.2 and 2.25. A bond to O is broken or made if it passes that by 0.15 Å on both sides.", "film's_making": "The film is modelled by 7 cubic, periodic and stoichiometric cells of 161 atoms, with no surface and no hydrogen of their own. A learned potential cooled each from a melt, at 10 K/ps from 1,900 to 700 K, at no pressure. 1 more of this film's cells was dropped for beginning to crystallise. r²SCAN relaxed the cells to zero pressure, though a cube keeps a shear stress of about 1 GPa, and aged them: it put a vacancy (neutral, and +2) or a proton at each O, or a hydride beside each metal atom, relaxed, undid that and relaxed again, and kept any form that was over 0.04 eV lower with no O–O or metal–metal bond. A wider search can still find lower ones. A sputtered or ALD film isn't made so, and its structure may differ.", "known_errors": "An ionised vacancy's change fills much of so small a cell, so one cell's figures are rough. In six cells of different compositions, r²SCAN's search went on with more starts at every O, about 65% more hops and a longer anneal at 1,000 K. That found a lower way across in three, by 0.10 to 0.32 eV, and moved the barrier by 0.13 eV (root mean square; 9%) and D at 300 °C by 0.9 of a decade. In 12 cells the lowest site and the two weightiest saddles were converged again in a cell eight times as large, in r²SCAN at the lower cutoff and with no new search. The heights of 19 saddles moved by 0.27 eV (root mean square; 19% of the mean barrier), and by up to 0.8, while 5 didn't converge. None of those cells was of lowered density. A minimum that is nearer to several relaxed films than to the first takes the greatest of their gains, which may be too much. At the search's own sites every method takes r²SCAN's gain, which the lowest has in about a third of the cells. Some of a site's depth in a hybrid may be a gain of the film's that r²SCAN lacks. The remaining tests were of single hops in such films. At the full cutoff and with opposite finite differences, 12 hops' r²SCAN prefactors moved by 0.08 of a decade (root mean square; 20%), but the harmonic approximation itself wasn't tested. At the same structures, 31 r²SCAN barriers differed in VASP by 0.05 eV (root mean square; 6%). Against the RPA at the same structures, 36 barriers of defects with H were on average 12% lower in r²SCAN, and 7 to 8% in HSE06 and DD-PBE0, while HISS's scattered by 12%. For 24 of bare vacancies, the root mean square difference was 5% in HSE06 and DD-PBE0, 10% in r²SCAN and 14% in HISS.", "lab_check": "We found no measured barrier or rate that is known to be this defect's, so these values are unchecked. Models of films' anneals and transistors' drift that were built on like calculations have missed their tests against measurements.", "cell": {"name": "cell 6", "atoms": "In28 Ga14 Zn28 O91", "side_Å": 12.82, "film's_density_g/cm³": 6.03, "defects_per_cm³": "5e+20"}, "search": "672 relaxations and 630 tried hops gave 563 minima and 321 saddles that were kept. Of those, 10 sites and 9 tops were converged at 540 eV and kept, which in r²SCAN at 300 °C have 95% of the defect's time and 81% of the resistance. The main ones are given.", "lowest_way_across_in_r²SCAN": {"steps": 18}, "limiting_steps": [{"step": "O moves into the vacancy", "top": "a saddle", "O_moves_Å": 2.81, "film's_change": {"furthest_move": "O by 2.81 Å", "move_over_0.5_Å": "9 O, 2 In and 2 Zn", "bonds_broken": "8 In–O and 3 Zn–O", "bonds_made": "6 In–O, 1 Ga–O and 3 Zn–O"}, "moving_O's_metals": "Zn at 2.00 Å (4 O), In at 2.22 Å (4 O), In at 2.27 Å (6 O), In at 2.33 Å (6 O)", "atoms_within_3.5_Å_of_the_moving_O_xyz": "O 0.00 0.00 0.00; Zn 1.99 -0.22 -0.01; In -1.13 -1.22 -1.47; In -0.05 -1.42 1.76; In 0.40 1.71 -1.54; O 0.50 -0.29 -2.64; O -2.05 -1.45 1.06; O 2.06 -0.85 1.83; In 0.08 2.50 1.61; O 2.43 1.55 -0.73; In -2.95 0.43 0.77; O 0.14 0.87 3.00; O -2.89 -0.21 -1.24; O -2.00 2.36 1.15; O -1.56 2.36 -1.98; O 3.00 -1.25 -1.25", "imaginary_wavenumber_cm⁻¹": 34, "share_of_the_network's_resistance_in_r²SCAN": {"100 °C": "17%", "400 °C": "48%"}, "notes": ["Here, a run in relaxed HSE06 failed."]}, {"step": "the film rearranges about the defect", "top": "a saddle", "O_moves_Å": 1.8, "film's_change": {"furthest_move": "O by 1.80 Å", "move_over_0.5_Å": "2 O and 1 Zn", "bonds_broken": "2 In–O and 1 Zn–O", "bonds_made": "1 In–O"}, "moving_O's_metals": "Zn at 1.90 Å (4 O), Zn at 1.91 Å (4 O), Zn at 1.99 Å (4 O)", "atoms_within_3.5_Å_of_the_moving_O_xyz": "O 0.00 0.00 0.00; Zn 1.13 1.26 0.87; Zn 1.57 -0.92 -0.57; Zn -1.31 0.67 1.35; O -1.15 2.57 0.53; O 0.13 0.87 2.73; O 2.89 0.58 -0.06; In -1.43 2.30 -1.53; O -2.90 0.91 -1.01; O 2.10 -0.33 -2.48", "imaginary_wavenumber_cm⁻¹": 66, "share_of_the_network's_resistance_in_r²SCAN": {"100 °C": "18%", "400 °C": "6%"}, "notes": ["Here or in a minimum beside it the film itself has relaxed for good, for which 0.12 eV, from the search, was added to every method's energy."]}, {"step": "the film rearranges about the defect", "top": "a saddle", "O_moves_Å": 1.01, "film's_change": {"furthest_move": "O by 1.46 Å", "move_over_0.5_Å": "8 O, 4 Zn and 1 Ga", "bonds_broken": "3 In–O, 1 Ga–O and 7 Zn–O", "bonds_made": "2 Ga–O and 5 Zn–O"}, "moving_O's_metals": "Zn at 1.89 Å (4 O), Zn at 1.95 Å (4 O), In at 2.04 Å (5 O), Zn at 2.43 Å (5 O)", "atoms_within_3.5_Å_of_the_moving_O_xyz": "O 0.00 0.00 0.00; Zn 0.33 0.81 1.68; Zn -1.25 -1.49 -0.19; In 0.62 0.40 -1.90; Zn 2.33 -0.67 0.23; O -1.11 -0.93 -2.17; O 1.45 -0.89 2.01; Zn -2.68 0.71 0.46; O 2.55 0.90 -1.18; O -2.53 -1.00 1.24; O 1.38 2.47 1.27; O -1.92 2.38 0.96; O -0.45 -3.20 0.25; Zn 0.56 -2.64 1.95; O 2.40 -2.35 -0.90", "imaginary_wavenumber_cm⁻¹": 93, "share_of_the_network's_resistance_in_r²SCAN": {"100 °C": "14%", "400 °C": "8%"}}, {"step": "O moves into the vacancy", "top": "a saddle", "O_moves_Å": 1.52, "film's_change": {"furthest_move": "O by 1.52 Å", "move_over_0.5_Å": "3 O", "bonds_broken": "4 In–O", "bonds_made": "1 In–O and 2 Zn–O"}, "moving_O's_metals": "In at 2.08 Å (5 O), In at 2.38 Å (6 O), Zn at 2.41 Å (5 O), In at 2.50 Å (6 O)", "atoms_within_3.5_Å_of_the_moving_O_xyz": "O 0.00 0.00 0.00; In 0.21 2.00 0.55; In 0.05 -2.28 0.68; Zn 2.01 -0.99 -0.90; In -2.49 -0.08 -0.15; In 0.43 1.04 -2.41; O -1.80 -0.14 -2.14; O -1.92 2.03 0.21; O 2.18 -1.54 1.01; O 0.71 -2.50 -1.31; O -1.96 -2.15 -0.18; O 2.44 0.83 -1.47; O 2.24 1.91 1.32; In -0.95 -1.98 -2.45; O 0.32 3.09 -1.32", "imaginary_wavenumber_cm⁻¹": 106, "share_of_the_network's_resistance_in_r²SCAN": {"100 °C": "6%", "400 °C": "6%"}, "sets_the_barrier_in": ["HSE06", "DD-PBE0", "HISS", "HSE06, relaxed"]}, {"step": "O moves into the vacancy", "top": "a saddle", "O_moves_Å": 2.04, "film's_change": {"furthest_move": "O by 2.04 Å", "move_over_0.5_Å": "10 O, 3 Zn, 3 In and 2 Ga", "bonds_broken": "4 In–O, 3 Ga–O and 4 Zn–O", "bonds_made": "5 In–O, 2 Ga–O and 4 Zn–O"}, "moving_O's_metals": "Ga at 1.77 Å (4 O), Zn at 1.82 Å (4 O)", "atoms_within_3.5_Å_of_the_moving_O_xyz": "O 0.00 0.00 0.00; Ga -1.20 0.72 -1.09; Zn 0.31 -1.45 1.05; O 2.29 1.38 0.63; O -0.33 2.38 -1.41; O -0.93 -0.08 -2.71; In 0.73 2.77 0.42; Zn 0.74 -1.08 -2.63; O -0.89 2.30 1.63; O 1.02 -0.71 2.78; In -0.30 0.90 3.07; O -1.05 -2.88 0.95; Zn 2.90 0.75 -1.21; O -2.97 1.20 -0.82; O 1.93 0.51 -2.85", "imaginary_wavenumber_cm⁻¹": 136, "share_of_the_network's_resistance_in_r²SCAN": {"100 °C": "7%", "400 °C": "3%"}, "sets_the_barrier_in": ["r²SCAN"]}], "long-range_barrier_eV": {"r²SCAN": 1.6, "HSE06": 1.61, "DD-PBE0": 1.61, "HISS": 1.64}, "its_range_across_methods": {"eV": 0.04, "percent_of_their_mean": 2}, "diffusivity": {"100 °C": {"log10_of_D_in_cm²/s": {"r²SCAN": -24.0, "HSE06": -24.0, "DD-PBE0": -24.0, "HISS": -24.1}, "range_in_decades": 0.2, "log10_of_D_at_the_edge": "the same"}, "200 °C": {"log10_of_D_in_cm²/s": {"r²SCAN": -19.4, "HSE06": -19.4, "DD-PBE0": -19.4, "HISS": -19.4}, "range_in_decades": 0.2, "log10_of_D_at_the_edge": "the same"}, "300 °C": {"range_in_decades": 0.1, "log10_of_D_at_the_edge": "the same"}, "400 °C": {"log10_of_D_in_cm²/s": {"r²SCAN": -14.2, "HSE06": -14.3, "DD-PBE0": -14.3, "HISS": -14.3}, "range_in_decades": 0.1, "log10_of_D_at_the_edge": "the same"}}, "Arrhenius_fit_of_D": {"activation_energy_eV": {"r²SCAN": 1.63, "HSE06": 1.61, "DD-PBE0": 1.61, "HISS": 1.63}, "log10_of_D0_in_cm²/s": {"r²SCAN": -2.1, "HSE06": -2.2, "DD-PBE0": -2.2, "HISS": -2.1}}, "notes": ["In the search, the defect was undone at 69 minima of charge +2, and gains of up to 0.34 eV were added back at 190 of all 563. Without that, r²SCAN's barrier in the search would be 1.78 eV and not 1.60.", "Of the minima that the fit picked, 1 was converged and kept.", "At 2 of the converged sites and tops the run in relaxed HSE06 failed or moved away, so the HSE06 single point stands in, plus the others' mean change on relaxing."], "run_times": ["rough r²SCAN relaxations of a search, in our DFT code, 196 runs (161 atoms): 50 to 750 s each on 4 vCPUs (AMD EPYC, Intel Xeon).", "rough r²SCAN searches for saddles, from guesses or nudged elastic bands, with their descents, in our DFT code, 210 runs (160 atoms): 565 to 5,163 s each on 4 vCPUs (AMD EPYC, Intel Xeon).", "rough r²SCAN nudged elastic bands with twice the images, and their saddles and descents, in our DFT code, 2 runs (160 atoms): 643 to 1,363 s each on 8 vCPUs (AMD EPYC).", "r²SCAN relaxation and single point, in our DFT code, 9 runs (160 atoms): 11 to 14 s each on one H200.", "single points in HSE06, DD-PBE0, HISS, with the search for lower states, in our DFT code, 17 runs (160 atoms): 35 to 54 s each on one H200.", "HSE06 relaxation and single point, in our DFT code, 9 runs (160 atoms): 20 to 27 s each on one H200.", "the whole cell's rough r²SCAN force constants, by finite differences, in our DFT code, 17 runs (160 atoms): 102 to 151 s each on one H200.", "r²SCAN saddle search and single point, in our DFT code, 8 runs (160 atoms): 12 to 14 s each on one H200.", "HSE06 saddle search and single point, in our DFT code, 7 runs (160 atoms): 26 to 34 s each on one H200.", "the molecule O₂ in each method, in our DFT code (2 atoms): 48 s on one H200.", "r²SCAN saddle search and single point, in our DFT code (160 atoms): 261 s on 8 vCPUs (Intel Xeon).", "single points in HSE06, DD-PBE0, HISS, with the search for lower states, in our DFT code, 2 runs (160 atoms): 56 to 60 s each on one H100.", "HSE06 saddle search and single point, in our DFT code (160 atoms): 27 s on one H100.", "the whole cell's rough r²SCAN force constants, by finite differences, in our DFT code, 2 runs (160 atoms): 133 to 145 s each on one H100.", "r²SCAN relaxation and single point, in our DFT code (160 atoms): 200 s on 8 vCPUs (Intel Xeon).", "HSE06 relaxation and single point, in our DFT code (160 atoms): 23 s on one H100."]}